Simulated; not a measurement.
{"property": "wetting of a surface by a metal: the energies of its first pseudomorphic layers", "metal": "Nb", "substrate": "Pd(111)", "series": ["Whole layers on Pd(111), by the metal", "Whole layers of Nb, by the substrate"], "slab": "The slab was cut from the bulk crystal, and its lowest 2 atoms are held. Its cell has 8 atoms.", "method": "Plane-wave PAW DFT, with a dipole correction, a 17×17 k-mesh and 0.15 eV of Gaussian smearing, from which the energies are extrapolated to none. r²SCAN+rVV10 (cutoff 450 eV) chose the structures. PBEsol (420 eV), rev-vdW-DF2 (420 eV) and RPBE (420 eV) relaxed those again wherever they give a value, with no wider search. Each of these has its own lattice constant. In the DFT code each final energy had a search for lower electronic states with collinear spins, which doesn't try every magnetic order. There is no spin–orbit, zero-point or thermal term, and no vibrations were calculated. The free atom is in each method's lowest state, which needn't be the real atom's.", "search": "Each layer has one atom in the face's smallest cell. It was relaxed from each deep hollow of the best stack so far. Each method then relaxed the best again from a shifted start with no symmetry, while the other places may be saddles. The buried layer began as the first, with its atom and the substrate's top one swapped. The face's smallest cell allows nothing with a longer period, such as a slightly denser or looser layer, a dislocation, a ripple, or an alloy or antiferromagnetic order within a layer, any of which could lie lower. The clean face is unreconstructed too, which favours wetting where the real one reconstructs.", "definitions": "A layer's energy is the best stack's with it less the best without it, for each atom, over the unstrained bulk metal. If the first is negative, a whole layer is lower than large islands on this bare surface, so the metal wets it in equilibrium. If it's positive, this pseudomorphic layer alone doesn't wet.", "known_errors": "This method missed our own mark against measurements. In r²SCAN+rVV10 the first layer's sign gave the observed growth in 29 of 35 pairs, and wrongly said 'wets' in 1 and 'does not wet' in 5, while guessing that metals alone are wetted gets 29. Most of the latter misses are cobalt's. Real growth needn't be in equilibrium, and no nitride or carbide was among those pairs. On twelve of their own faces, metals' layers, which should be zero, were within 0.04 eV of it (about 1% of their cohesive energies). The smallest cell can hold a layer that isn't stable. Growing a stack layer by layer can miss a lower one. ", "doubts": ["Some of these results are doubtful; see the notes after them."], "layers'_energies_over_the_bulk_metal_eV": {"layer 1": {"r²SCAN+rVV10": 0.2, "PBEsol": 0.17, "rev-vdW-DF2": 0.18, "RPBE": 0.24}, "layer 2": {"r²SCAN+rVV10": 0.11, "PBEsol": 0.09, "rev-vdW-DF2": 0.07, "RPBE": 0.07}, "layer 3": {"r²SCAN+rVV10": 0.3, "PBEsol": 0.3, "rev-vdW-DF2": 0.26, "RPBE": 0.21}}, "agreement_on_the_sign": {"layer 1": "all 4 methods agree", "layer 2": "all 4 methods agree", "layer 3": "all 4 methods agree"}, "first_layer's_change_of_the_surface_energy_J_per_m2": {"r²SCAN+rVV10": 0.48, "PBEsol": 0.41, "rev-vdW-DF2": 0.42, "RPBE": 0.57}, "first_layer's_binding_against_free_atoms_eV": {"r²SCAN+rVV10": 6.56, "PBEsol": 7.54, "rev-vdW-DF2": 7.17, "RPBE": 6.14}, "first_layer_buried_under_the_substrate's_top_layer_over_lying_on_it_eV": {"r²SCAN+rVV10": -0.99, "PBEsol": -1.04, "rev-vdW-DF2": -1.05, "RPBE": -1.08}, "free_atom's_unpaired_electrons": {"r²SCAN+rVV10": 5.0, "PBEsol": 5.0, "rev-vdW-DF2": 5.0, "RPBE": 5.0}, "bulk_metal_cohesive_energy_eV": {"r²SCAN+rVV10": 6.76, "PBEsol": 7.7, "rev-vdW-DF2": 7.34, "RPBE": 6.39}, "in_r²SCAN+rVV10": {"surface_cell_ang": [[2.751, 0.0], [1.375, 2.382]], "bulk_metal": "bcc, with a = 3.294 Å", "principal_strains_of_the_layers_percent": {"against its own bcc (110)": [2.3, -16.5], "against fcc (111) at the same volume per atom": [-6.3, -6.3]}, "clean_slab": {"work_function_eV": 5.26}, "with 1 layer": {"neighbours_beneath_from_the_first_layer_up": ["3 Pd at 2.75 Å, and straight above Pd at a depth of 6.83 Å"], "top_layer's_other_places_over_this_one_eV": {"3 Pd at 2.74 Å, and straight above Pd at a depth of 4.55 Å": 0.0}, "bader_charges_from_the_first_layer_up_e": [0.38], "Hirshfeld_moments_from_the_first_layer_up_muB": [0.18], "top_layer's_d_band_centre_within_-10_to_8_eV_of_the_Fermi_level_eV": 0.81, "work_function_eV": 5.06, "atoms_ang": ["Pd 1.376 0.794 2.000", "Pd 2.751 1.588 4.246", "Pd 0.000 0.000 6.486", "Pd 1.376 0.794 8.736", "Pd 2.751 1.588 10.984", "Pd 0.000 0.000 13.235", "Pd 1.375 0.794 15.505", "Pd 2.751 1.588 17.820", "Nb 4.126 2.382 20.060"]}, "with 2 layers": {"neighbours_beneath_from_the_first_layer_up": ["3 Pd at 2.75 Å, and straight above Pd at a depth of 6.83 Å", "3 Nb at 3.06 Å, and straight above Pd at a depth of 4.86 Å"], "top_layer's_other_places_over_this_one_eV": {"3 Nb at 3.07 Å, and straight above Pd at a depth of 7.20 Å": 0.03}, "bader_charges_from_the_first_layer_up_e": [0.42, -0.02], "Hirshfeld_moments_from_the_first_layer_up_muB": [-0.01, -0.01], "top_layer's_d_band_centre_within_-10_to_8_eV_of_the_Fermi_level_eV": 0.92, "work_function_eV": 5.13, "atoms_ang": ["Pd 1.376 0.794 2.000", "Pd 2.751 1.588 4.246", "Pd 0.000 0.000 6.487", "Pd 1.376 0.794 8.736", "Pd 2.752 1.588 10.985", "Pd 0.001 0.000 13.237", "Pd 1.376 0.794 15.508", "Pd 2.752 1.588 17.829", "Nb 4.128 2.382 20.071", "Nb 6.879 3.971 22.690"]}, "with 3 layers": {"neighbours_beneath_from_the_first_layer_up": ["2 Pd at 2.75 Å and 1 Pd at 2.76 Å, and straight above Pd at a depth of 6.83 Å", "2 Nb at 2.92 Å", "1 Nb at 2.88 Å and 1 Nb at 2.89 Å, and straight above Nb at a depth of 5.11 Å"], "bader_charges_from_the_first_layer_up_e": [0.38, 0.05, -0.04], "Hirshfeld_moments_from_the_first_layer_up_muB": [-0.01, 0.0, 0.0], "top_layer's_d_band_centre_within_-10_to_8_eV_of_the_Fermi_level_eV": 0.83, "work_function_eV": 5.16, "atoms_ang": ["Pd 1.376 0.794 2.000", "Pd 2.751 1.588 4.246", "Pd 0.000 -0.002 6.486", "Pd 1.376 0.790 8.734", "Pd 2.751 1.584 10.983", "Pd 0.000 -0.007 13.234", "Pd 1.373 0.790 15.502", "Pd 2.746 1.586 17.820", "Nb 4.120 2.373 20.067", "Nb 6.868 4.709 22.640", "Nb 8.240 4.696 25.178"]}, "with the buried layer": {"top_atoms_ang": ["Pd -0.002 -0.002 13.255", "Pd 1.373 0.792 15.564", "Nb 2.748 1.586 17.820", "Pd 5.499 3.174 20.052"]}}, "notes_on_the_results": {"doubts": ["The program questioned the state or energy of the stack of 1 in RPBE (unconfirmed_state), the free atom in PBEsol (fractionally_occupied_shell) and the free atom in rev-vdW-DF2 (fractionally_occupied_shell).", "The clean slab is magnetic in r²SCAN+rVV10 and RPBE, which may be an artefact, and the energies there include whatever of that magnetism the metal quenches."]}, "run_times": ["r²SCAN+rVV10 relaxation of a bulk metal in the DFT code, 2 runs (1 atoms): 9 to 10 s each on 8 vCPUs (AMD EPYC).", "r²SCAN+rVV10 relaxation of a clean slab (8 atoms): 162 s on 16 vCPUs (AMD EPYC).", "r²SCAN+rVV10 relaxation of whole layers, with the search for lower states, in the DFT code, 8 runs (9 to 11 atoms): 525 to 1,063 s each on 8 vCPUs (AMD EPYC, Intel Xeon).", "r²SCAN+rVV10 relaxation of whole layers from a shifted start, with no symmetry, in the DFT code, 4 runs (9 to 11 atoms): 160 to 260 s each on 8 vCPUs (AMD EPYC, Intel Xeon).", "PBEsol relaxation of a bulk metal in the DFT code, 2 runs (1 atoms): 7 to 8 s each on 8 vCPUs (AMD EPYC).", "PBEsol relaxation of a clean slab (8 atoms): 14 s on 16 vCPUs (AMD EPYC).", "PBEsol relaxation of whole layers, with the search for lower states, in the DFT code, 4 runs (9 to 11 atoms): 236 to 359 s each on 8 vCPUs (AMD EPYC).", "PBEsol relaxation of whole layers from a shifted start, with no symmetry, in the DFT code, 4 runs (9 to 11 atoms): 57 to 93 s each on 8 vCPUs (AMD EPYC, Intel Xeon).", "rev-vdW-DF2 relaxation of a bulk metal in the DFT code, 2 runs (1 atoms): 9 s each on 8 vCPUs (AMD EPYC).", "rev-vdW-DF2 relaxation of a clean slab (8 atoms): 10 s on 16 vCPUs (AMD EPYC).", "rev-vdW-DF2 relaxation of whole layers, with the search for lower states, in the DFT code, 4 runs (9 to 11 atoms): 364 to 514 s each on 8 vCPUs (AMD EPYC).", "rev-vdW-DF2 relaxation of whole layers from a shifted start, with no symmetry, in the DFT code, 4 runs (9 to 11 atoms): 213 to 271 s each on 8 vCPUs (AMD EPYC).", "RPBE relaxation of a bulk metal in the DFT code, 2 runs (1 atoms): 8 to 12 s each on 8 vCPUs (AMD EPYC).", "RPBE relaxation of a clean slab (8 atoms): 8 s on 16 vCPUs (AMD EPYC).", "RPBE relaxation of whole layers, with the search for lower states, in the DFT code, 4 runs (9 to 11 atoms): 248 to 423 s each on 8 vCPUs (AMD EPYC).", "RPBE relaxation of whole layers from a shifted start, with no symmetry, in the DFT code, 4 runs (9 to 11 atoms): 139 to 188 s each on 8 vCPUs (AMD EPYC).", "r²SCAN+rVV10 single point of a clean slab, with the search for lower states, in the DFT code (8 atoms): 124 s on 16 vCPUs (AMD EPYC).", "r²SCAN+rVV10 states of a free atom in the DFT code (1 atoms): 89 s on 8 vCPUs (AMD EPYC).", "PBEsol single point of a clean slab, with the search for lower states, in the DFT code (8 atoms): 56 s on 16 vCPUs (AMD EPYC).", "PBEsol states of a free atom in the DFT code (1 atoms): 28 s on 8 vCPUs (AMD EPYC).", "rev-vdW-DF2 single point of a clean slab, with the search for lower states, in the DFT code (8 atoms): 54 s on 16 vCPUs (AMD EPYC).", "rev-vdW-DF2 states of a free atom in the DFT code (1 atoms): 267 s on 8 vCPUs (AMD EPYC).", "RPBE single point of a clean slab, with the search for lower states, in the DFT code (8 atoms): 65 s on 16 vCPUs (AMD EPYC).", "RPBE states of a free atom in the DFT code (1 atoms): 17 s on 8 vCPUs (AMD EPYC)."]}